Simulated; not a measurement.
{"material": "Im-3m Ra(111) on R-3m Bi₂Te₃(0001)", "family": "metals on semiconductors and insulators", "design": {"substrate": "Bi2Te3", "film": "Ra", "fit": 1}, "method": "One abrupt interface between two stoichiometric slabs in vacuum, at 0 K, with the film strained to the substrate. Indices are on the axes of each space group's standard setting. Each crystal was relaxed beforehand in r²SCAN+rVV10 in VASP. The learned potential PET-MAD ranked its faces and endings, and with D3 chose the arrangement, and but for magnetic metals and some other magnets set the film's thinning and inner displacements and each slab's far face, which DFT holds as they are. r²SCAN+rVV10 in our DFT code (PAW, 480 eV, dipole correction) relaxed up to 6 Å on each side of the interface, and the same atoms of each slab alone, for up to three pairs of endings. The values are those of the pair with the highest work of separation less the cost of its two cuts, which is the potential's less what the bare slabs gain in DFT. Band edges are those of the unstrained bulk crystals in HSE06, plus any spin–orbit shift, lined up by the atoms' potentials in each slab's middle, and followed to the interface along any field there. The spin–orbit shifts of Bi₂Te₃ are HSE06's own, on that build. They're how far the whole zone's edges move, against the mean potential, when the coupling is turned on.", "check_against_measurements": {"summary": "The barriers were compared with published measurements on 249 pairs, whatever face was measured and with a pair's two barriers related by its measured gap, and were 0.45 eV off for electrons and 0.53 for holes (root mean square), with the largest misses on wide gaps. Their differences between two substrates under one metal beat predicting none, though for electrons only narrowly without the gaps of over 5 eV, but those between two metals on one substrate didn't: they were 0.44 eV off against 0.38, though 70% of those measured at 0.2 eV or more had the right sign. The works were compared with those of 62 pairs, mostly from liquid drops on ceramics or glass and then raised by 28% (the median by which the solid metals' calculated surface energies exceed their liquids' measured surface tensions), and were 0.76 J/m² too high on average, most of all on nitrides, SiC and diamond, and their differences were worse than predicting none (1.04 against 0.54 J/m²). The dipole is unchecked. Where two metals' barriers were calculated to differ by 0.65 eV or more, the measured difference was typically a third of that, so a ranking of metals is the calculation's, and may not hold in real contacts. The 25 electron barriers that were calculated at 0.6 eV or less, with 1.5 eV or more for holes, were 0.5 eV too low on average. About a fifth of the library was added after this comparison: most of its magnets, ordered alloys and semimetals, every crystal of over 24 atoms, and those with Pr, Nd or a noble gas. Eleven electron barriers with those metals, seven of them Cr's, were then 0.77 eV off, or 0.43 without Cr on BN, which was 2.2 eV too low. Three more were stopped unfinished.", "properties": {"electron barrier": {"bar": "missed, with an error in a change of substrate of 0.63 eV, against a bar of 0.40 and 1.31 for predicting no change", "least_change_taken_as_resolved": "0.65 eV"}, "hole barrier": {"bar": "missed, with an error in a change of substrate of 0.80 eV, against a bar of 0.40 and 1.71 for predicting no change", "least_change_taken_as_resolved": "0.8 eV"}}, "failed": {"a barrier's change between two metals on one substrate": "an error of 0.44 eV, against a bar of 0.40 and 0.38 for predicting no change", "work of separation": "an error in a change of 1.04 J/m², against a bar of 0.45 and 0.54 for predicting no change"}}, "known_limit": "Against measurements of liquid metals on crystals with a gap, this method's works of separation did worse than predicting no change. They are those of ideal, clean faces, and can be many times the measured ones, above all on diamond, SiC and nitrides. Our DFT code often warns that a k-mesh, which is shifted off Γ, lacks the crystal's symmetry. For 107 bulk crystals with that warning, the HSE06 gaps were within 0.1 eV of VASP's. Its effect on the slabs is untested.", "warnings": ["Nothing tests how far the two crystals would react in time, or whether this interface could be grown. Other faces, endings or oxygen contents can give very different values."], "caution": "Some of these results are doubtful; see the notes after them.", "substrate": {"formula": "Bi2Te3", "space_group": "R-3m", "lattice_lengths_A": [4.393, 4.393, 31.582], "face": "(0001)", "cells_in_the_ending": 1, "outer_planes_before_relaxing": "Te, Bi at 1.7 Å", "on_the_relaxed_bare_face": "each element's outermost atom lies at a depth of 0.0 Å for Te and 1.7 Å for Bi", "hse06_gap_eV": 0.08, "r2scan_rvv10_gap_without_spin_orbit_coupling_eV": 0.72, "spin_orbit_coupling_included": true, "bare_ionisation_energy_eV": 5.3, "bare_electron_affinity_eV": 5.21}, "film": {"formula": "Ra", "space_group": "Im-3m", "lattice_lengths_A": [5.197, 5.197, 5.197], "face": "(111)", "cells_in_the_ending": 1, "outer_planes_before_relaxing": "Ra, Ra at 1.5 Å", "note": "The lattice lengths are the unstrained crystal's, and the bare levels the strained film's.", "bare_work_function_eV": 2.29}, "fit": "1 cell of Ra(111) on 3 of Bi₂Te₃(0001), with [1-10] along [10-10], in 50.1 Å² and 53 atoms; the film is strained by +3.5% and +3.5% in the plane and +0.3% along its normal", "values": {"electron_barrier_eV": null, "hole_barrier_eV": null, "work_of_separation_J_per_m2": 2.36, "shortest_distance_across_A": 3.36, "interface_dipole_eV": null}, "standard_errors": {"electron_barrier_eV": null, "hole_barrier_eV": null, "interface_dipole_eV": null}, "definitions": {"electron_barrier_eV": "The substrate's conduction edge less the Fermi level.", "hole_barrier_eV": "The Fermi level less the substrate's valence edge.", "work_of_separation_J_per_m2": "The energy to part the interface into two relaxed slabs, with the film still strained.", "shortest_distance_across_A": "The shortest distance between an atom of the substrate and one of the film.", "interface_dipole_eV": "How far joining raises the film's levels against the substrate's, from where a common vacuum level puts them.", "standard_errors": "Rough allowances for tied endings, a field in a slab, charge in r²SCAN's bands or a semimetal's gap on the k-mesh. They aren't statistical, and leave out the method's own error."}, "search": ["the learned potential PET-MAD, with D3's dispersion, relaxed 32 placings, and has a work of separation of 1.06 J/m² for this one", "Bi₂Te₃ ends, before relaxing and in one cell of its face, in Te, Bi at 1.7 Å"], "other_endings": [], "bonding": "shortest distance across 3.36 Å (Ra–Te, the film's atom first); contacts within 1.17 times their covalent radii and 0.7 Å of both atoms' shortest: Ra–Te 29.9 per nm² at 3.36–4.05 Å, Ra–Bi 10.0 per nm² at 3.64–3.90 Å", "structure": {"cell_A": [[0.0, 7.609, 0.0], [-6.59, -3.805, 0.0], [0.0, 0.0, 53.76]], "symbols": "Te Bi Te Bi Te Te Bi Te Bi Te Te Bi Te Bi Te Te Bi Te Bi Te Te Bi Te Bi Te Te Bi Te Bi Te Te Bi Te Bi Te Te Bi Te Bi Te Te Bi Te Bi Te Ra Ra Ra Ra Ra Ra Ra Ra", "substrate_atoms": 45, "positions_from_the_learned_potential_A": [[-4.39, 0.0, 6.72], [-2.19, 1.27, 8.43], [-4.39, 2.54, 10.5], [-4.39, 0.0, 12.53], [-2.2, 1.27, 14.25], [-4.39, 2.54, 17.26], [-2.2, 3.8, 18.98], [-2.2, 1.27, 21.02], [-4.39, 2.54, 23.06], [-2.2, 3.8, 24.78], [-2.2, 1.27, 27.79], [-4.39, 2.54, 29.51], [-4.44, 0.01, 31.66], [-2.2, 1.26, 33.49], [-4.15, 2.62, 35.45], [-6.58, -3.8, 6.72], [-4.39, -2.53, 8.43], [-6.59, -1.26, 10.5], [-6.59, -3.8, 12.53], [-4.39, -2.54, 14.25], [-6.59, -1.27, 17.26], [-4.39, -0.0, 18.98], [-4.39, -2.54, 21.02], [-6.59, -1.27, 23.06], [-4.39, -0.0, 24.78], [-4.39, -2.54, 27.79], [-0.0, 2.54, 29.51], [-6.58, 3.76, 31.66], [-4.41, -2.54, 33.59], [-0.07, 2.26, 35.49], [-2.19, 3.81, 6.72], [-6.58, 1.27, 8.43], [-2.19, -1.26, 10.5], [-2.2, 3.8, 12.53], [-0.0, 5.07, 14.25], [-2.2, -1.27, 17.26], [-0.0, -0.0, 18.98], [-0.0, 5.07, 21.02], [-2.2, -1.27, 23.06], [-0.0, -0.0, 24.78], [-6.59, 1.27, 27.79], [-2.2, -1.27, 29.51], [-2.18, 3.83, 31.66], [-0.01, 5.06, 33.59], [-2.4, -1.1, 35.45], [-4.24, -2.37, 47.04], [-6.45, 1.44, 45.64], [-2.06, 1.46, 44.23], [-4.26, -2.32, 42.49], [-6.46, 1.46, 41.39], [-2.17, 1.26, 39.25], [-4.38, 5.05, 38.06], [-0.0, 5.08, 37.39]], "relaxed_positions_A": [[-4.39, 0.0, 6.72], [-2.19, 1.27, 8.43], [-4.39, 2.54, 10.5], [-4.39, 0.0, 12.53], [-2.2, 1.27, 14.25], [-4.39, 2.54, 17.26], [-2.2, 3.8, 18.98], [-2.2, 1.27, 21.02], [-4.39, 2.54, 23.06], [-2.2, 3.8, 24.78], [-2.2, 1.27, 27.79], [-4.39, 2.54, 29.51], [-4.28, 0.01, 31.58], [0.2, 1.57, 34.59], [-3.29, 2.57, 36.4], [-6.58, -3.8, 6.72], [-4.39, -2.53, 8.43], [-6.59, -1.26, 10.5], [-6.59, -3.8, 12.53], [-4.39, -2.54, 14.25], [-6.59, -1.27, 17.26], [-4.39, 0.0, 18.98], [-4.39, -2.54, 21.02], [-6.59, -1.27, 23.06], [-4.39, 0.0, 24.78], [-4.39, -2.54, 27.79], [0.0, 2.54, 29.51], [-6.61, 3.76, 31.5], [-3.54, -2.51, 34.72], [0.49, 3.61, 40.12], [-2.19, 3.81, 6.72], [-6.58, 1.27, 8.43], [-2.19, -1.26, 10.5], [-2.2, 3.8, 12.53], [0.0, 5.07, 14.25], [-2.2, -1.27, 17.26], [0.0, 0.0, 18.98], [0.0, 5.07, 21.02], [-2.2, -1.27, 23.06], [0.0, 0.0, 24.78], [-6.59, 1.27, 27.79], [-2.2, -1.27, 29.51], [-2.24, 3.75, 31.6], [0.04, 4.86, 32.93], [-2.13, -0.97, 38.54], [-6.01, -2.05, 47.75], [-8.22, 1.77, 46.35], [-3.84, 1.79, 44.95], [-6.03, -1.99, 43.2], [-8.22, 1.93, 41.81], [-3.17, 1.89, 39.97], [-5.51, 4.76, 38.07], [-0.21, 4.67, 36.58]], "largest_force_eV_per_A": 0.164}, "notes_on_the_results": {"warnings": ["Spin–orbit coupling may close or invert Bi₂Te₃'s gap, so its edges may be out by a few tenths of an eV.", "The joined cell has rearranged, moving an atom of Te in Bi₂Te₃ by 5.0 Å and an atom of Ra in Ra by 1.8 Å, and another search could end elsewhere.", "The crystals have begun to react or mix, and the values include that. These atoms have lost at least half of their shortest bonds to their own crystal, and are bonded to the other: 3 Bi of Bi₂Te₃ (from Te to Ra) and 3 Te of Bi₂Te₃ (from Bi to Ra).", "In the joined cell, through much of the slab of Ra, some distances between neighbours have changed by about 0.5 Å beyond any strain, so it may no longer have the structure that is named.", "Relaxation hadn't settled in the joined cell (0.16 eV/Å).", "The comparison with measurements had no search of the whole zone, and took every spin–orbit shift from r²SCAN, so it doesn't test how the edges of Bi₂Te₃ are found here."], "why_null": "Values of electron_barrier_eV, hole_barrier_eV and interface_dipole_eV that aren't known to be sound are left out."}, "run_times": ["structure search with the learned potential PET-MAD and D3 (53 atoms): 111 s on 16 vCPUs (AMD EPYC).", "r²SCAN+rVV10 potentials and edges of a bulk crystal in our DFT code (5 atoms): 7 s on 16 vCPUs (AMD EPYC).", "HSE06 band edges of a bulk crystal in our DFT code (5 atoms): 10 s on 16 vCPUs (AMD EPYC).", "r²SCAN+rVV10 relaxation of a slab in our DFT code, 4 runs (8 to 53 atoms): 92 to 3,909 s each on 16 vCPUs (Intel Xeon).", "r²SCAN+rVV10 single point of a slab in our DFT code (53 atoms): 631 s on 60 vCPUs (Intel Xeon).", "r²SCAN+rVV10 relaxation of a slab in our DFT code (45 atoms): 37 s on 16 vCPUs (AMD EPYC).", "r²SCAN+rVV10 single point of a slab in our DFT code (45 atoms): 89 s on 16 vCPUs (Intel Xeon).", "r²SCAN+rVV10 single point of a slab in our DFT code (8 atoms): 51 s on 16 vCPUs (Intel Xeon).", "HSE06 band edges of Bi₂Te₃, at listed points and over the zone, in our DFT code (5 atoms): 14 s on 16 vCPUs (AMD EPYC).", "HSE06 band edges of Bi₂Te₃ over the zone, without and with spin–orbit coupling, each started from r²SCAN, in our DFT code (5 atoms): 174 s on 16 vCPUs (Intel Xeon)."]}